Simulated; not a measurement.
{"property": "nucleation of a metal on a surface: a small cluster, flat against heaped", "metal": "Mn", "atoms": 6, "substrate": "Mo(110)", "series": ["Mn clusters on Mo(110), by the number of atoms", "Clusters of 6 atoms on Mo(110), by the metal", "Clusters of 6 Mn atoms, by the substrate"], "slab": "The slab was cut from the bulk crystal, and its lowest 48 atoms are held. Its cell has 96 atoms.", "method": "Plane-wave PAW DFT, with a dipole correction, a 3×3 k-mesh and 0.15 eV of Gaussian smearing, from which the energies are extrapolated to none. r²SCAN+rVV10 (cutoff 510 eV) chose the structures. RPBE (420 eV) and PBEsol (420 eV) relaxed those again wherever they give a value, with no wider search. Each of these has its own lattice constant. In the DFT code each final energy had a search for lower electronic states with collinear spins, which doesn't try every magnetic order. There is no spin–orbit, zero-point or thermal term, and no vibrations were calculated. The free atom is in each method's lowest state, which needn't be the real atom's.", "search": "The learned potentials PET-MAD-S v1.6.0 and PET-OMat-S v1.0.0 (with D3) relaxed 200 random, grown and altered starts, and any that split or came within 4.3 Å of its periodic image was dropped. r²SCAN+rVV10 at 450 eV on a 2×2 k-mesh shifted off Γ began to relax 24 of their low structures, and went on with 9, of which 2 had the full settings. A potential also chose some of the relaxations' steps, but every structure here ends on DFT's own forces (at most 0.06 eV/Å, or 0.08 in the other relaxed methods).", "definitions": "A cluster is heaped if an atom sits on top of others, or stands over 1.2 Å above one and clearly further from the slab, so an upright one counts. Any other is called flat, and can be tilted, puckered or even three-dimensional. Either may be a saddle. One under which a bond of the slab has parted counts apart, as reacted. Reactions, alloying and defects weren't searched for. But for their difference, the energies are of the lower of flat and heaped, and a positive binding is a gain.", "known_errors": "This method missed our own marks against measurements. In r²SCAN+rVV10, dimers' binding on metals had a median error of 47% (0.09 eV; always guessing the measured median gives 34%), too strong in 6 of 14, with the right sign in 10 of 11 changes over 0.1 eV. Lone atoms' binding, nearly all on metals, had a median error of 26% (0.53 eV; always guessing the measured median gives 15%), too strong in 21 of 26, with the right sign in 48 of 62 changes over 0.1 eV. Whether the flat cluster of six is the lower gave the observed wetting in 50 of 59 pairs, and wrongly said 'wets' in 9 and 'does not wet' in 0, while guessing that metals alone are wetted gets 50. No nitride, silica or passivated face was among these. A search of twice the effort from another seed, on 25 random pairs of this sort, ended over 0.1 eV lower for 8 of 129 structures and as much higher for 1 (by at most 1.2 eV, or 11% of that one's binding against free atoms). It found 6 forms that the first hadn't, and missed 3. With a denser mesh (and a metal one layer thicker) or a wider sheet, the binding per atom of 12 clusters of four against free atoms moved by at most 0.09 eV (2%). Heaped less flat moved by at most 0.11 eV (10% of its mean size), but for one case whose new search missed the lowest heap, by 2.0 eV.", "energies_eV": {"heaped less flat, for the whole cluster (positive if flat is lower)": {"r²SCAN+rVV10": 1.41, "RPBE": 1.1, "PBEsol": 1.07}, "binding per atom, against lone adatoms": {"r²SCAN+rVV10": 0.3, "RPBE": 0.3, "PBEsol": 0.44}, "binding of the last atom, against a lone adatom": {"r²SCAN+rVV10": 0.43, "RPBE": 0.46, "PBEsol": 0.66}, "binding per atom, against free atoms": {"r²SCAN+rVV10": 3.61, "RPBE": 3.15, "PBEsol": 4.14}, "binding against two clusters, of 4 and 2 atoms": {"r²SCAN+rVV10": 0.67, "RPBE": 0.63, "PBEsol": 0.8}, "binding against two clusters, of 3 and 3 atoms": {"r²SCAN+rVV10": 0.74, "RPBE": 0.71, "PBEsol": 0.87}}, "agreement_on_the_sign": {"heaped less flat, for the whole cluster (positive if flat is lower)": "all 3 methods agree", "binding per atom, against lone adatoms": "all 3 methods agree"}, "structures_in_r²SCAN+rVV10": {"surface_cell_ang": [[10.89, -7.7], [7.26, 10.27]], "flat": {"shape": "planar", "raised_atoms": 0, "distances_between_neighbours_ang": [2.74, 2.75, 2.76, 2.79, 2.79, 2.81, 2.81, 3.04, 3.04], "each_atom's_nearest_in_the_slab_ang": ["Mo 2.63, Mo 2.64, Mo 2.93", "Mo 2.57, Mo 2.67", "Mo 2.59, Mo 2.68", "Mo 2.59, Mo 2.69", "Mo 2.63, Mo 2.64, Mo 2.92", "Mo 2.57, Mo 2.67"], "heights_over_the_clean_slab's_highest_atom_but_H_ang": [2.12, 2.11, 2.14, 2.14, 2.12, 2.11], "largest_move_of_a_slab_atom_but_H_ang": 0.08, "bader_charge_e": 0.84, "atoms'_Hirshfeld_moments_muB": [4.2, -4.2, 4.1, -4.1, -4.2, 4.2], "moment_of_the_cell_muB": 0.0, "work_function_eV": 4.18, "binding_within_the_cluster_lifted_off_and_frozen_eV": 5.89, "binding_of_that_frozen_cluster_to_the_slab_eV": 15.78, "distance_to_its_periodic_image_ang": 6.6, "atoms_from_its_middle_ang": ["Mn -2.37 2.65 0.00", "Mn 0.43 2.54 -0.01", "Mn 1.37 -0.09 0.01", "Mn -1.37 0.09 0.02", "Mn 2.38 -2.66 0.00", "Mn -0.43 -2.54 -0.01"], "nearest_slab_atoms_ang": ["Mo -0.46 1.30 -2.08", "Mo 0.45 -1.29 -2.08", "Mo 1.34 -3.90 -2.08", "Mo -1.34 3.90 -2.08", "Mo 3.21 -1.24 -2.07", "Mo -3.21 1.24 -2.07", "Mo 1.38 3.88 -2.12", "Mo -1.38 -3.88 -2.12", "Mo 2.30 1.33 -2.06", "Mo -2.31 -1.33 -2.06", "Mo 4.08 -3.84 -2.07", "Mo -4.08 3.84 -2.07"]}, "heaped": {"shape": "three-dimensional", "raised_atoms": 1, "distances_between_neighbours_ang": [2.49, 2.61, 2.68, 2.76, 2.77, 2.82, 2.82, 2.84, 2.86, 3.04], "each_atom's_nearest_in_the_slab_ang": ["Mo 2.57, Mo 2.67", "Mo 2.60, Mo 2.69", "Mo 3.87", "Mo 2.64, Mo 2.66, Mo 3.00", "Mo 2.54, Mo 2.65, Mo 2.86", "Mo 2.63, Mo 2.68"], "heights_over_the_clean_slab's_highest_atom_but_H_ang": [2.07, 2.13, 3.91, 2.16, 2.04, 2.16], "largest_move_of_a_slab_atom_but_H_ang": 0.1, "bader_charge_e": 0.72, "atoms'_Hirshfeld_moments_muB": [4.1, -4.3, -4.4, 4.3, 3.7, 4.2], "moment_of_the_cell_muB": 6.7, "work_function_eV": 4.06, "binding_within_the_cluster_lifted_off_and_frozen_eV": 6.67, "binding_of_that_frozen_cluster_to_the_slab_eV": 13.58, "distance_to_its_periodic_image_ang": 8.0, "atoms_from_its_middle_ang": ["Mn 1.59 1.67 -0.34", "Mn -2.99 -1.03 -0.28", "Mn 0.51 0.17 1.50", "Mn 2.43 -1.02 -0.25", "Mn -0.32 -1.24 -0.37", "Mn -1.22 1.45 -0.25"], "nearest_slab_atoms_ang": ["Mo -1.30 -2.39 -2.42", "Mo 2.43 2.88 -2.45", "Mo -2.15 0.24 -2.39", "Mo 3.32 0.32 -2.35", "Mo 0.58 0.25 -2.37", "Mo 1.44 -2.35 -2.34", "Mo -0.29 2.85 -2.33", "Mo -4.01 -2.33 -2.40", "Mo 4.16 -2.28 -2.36", "Mo -4.87 0.24 -2.37", "Mo -3.02 2.80 -2.36"]}}, "lone_adatom": {"binding_against_the_free_atom_eV": {"r²SCAN+rVV10": 3.31, "RPBE": 2.85, "PBEsol": 3.7}, "in_r²SCAN+rVV10": {"each_atom's_nearest_in_the_slab_ang": ["Mo 2.61, Mo 2.62, Mo 2.99, Mo 2.99"], "heights_over_the_clean_slab's_highest_atom_but_H_ang": [2.07], "largest_move_of_a_slab_atom_but_H_ang": 0.05, "bader_charge_e": 0.24, "atoms'_Hirshfeld_moments_muB": [4.4], "moment_of_the_cell_muB": 3.6, "work_function_eV": 4.46}}, "free_atom's_unpaired_electrons": {"r²SCAN+rVV10": 5.0, "RPBE": 5.0, "PBEsol": 5.0}, "clean_slab_in_r²SCAN+rVV10": {"work_function_eV": 4.75}, "other_runs": "Those of the lone adatom, the clean slab and the other references are in this pair's record of two atoms, and each smaller cluster's in its own.", "run_times": ["search for a cluster's structures on the learned potential PET-MAD-S v1.6.0 (102 atoms): 918 s on 8 vCPUs (AMD EPYC).", "search for a cluster's structures on the learned potential PET-OMat-S v1.0.0 (102 atoms): 590 s on 8 vCPUs (AMD EPYC).", "r²SCAN+rVV10 points of a first look at a cluster (first steps chosen on PET-MAD-S v1.6.0, corrected to them), in the DFT code, 13 runs (102 atoms): 449 to 3,522 s each on 16 vCPUs (AMD EPYC, Intel Xeon, Intel Xeon 6975P-C).", "r²SCAN+rVV10 points of a first look at a cluster (first steps chosen on PET-OMat-S v1.0.0, corrected to them), in the DFT code, 11 runs (102 atoms): 326 to 1,211 s each on 16 vCPUs (AMD EPYC, AMD EPYC 9755, Intel Xeon, Intel Xeon 6975P-C).", "r²SCAN+rVV10 points that relax a cluster (first steps chosen on PET-MAD-S v1.6.0, corrected to them), in the DFT code, 4 runs (102 atoms): 844 to 1,535 s each on 16 vCPUs (AMD EPYC, Intel Xeon, Intel Xeon 6975P-C).", "r²SCAN+rVV10 points that relax a cluster (first steps chosen on PET-OMat-S v1.0.0, corrected to them), in the DFT code, 5 runs (102 atoms): 450 to 2,550 s each on 16 vCPUs (AMD EPYC, Intel Xeon, Intel Xeon 6975P-C).", "r²SCAN+rVV10 points that relax a cluster, with the search for lower states (first steps chosen on PET-MAD-S v1.6.0, corrected to them), in the DFT code (102 atoms): 1,267 s on 32 vCPUs (AMD EPYC 9755).", "r²SCAN+rVV10 points that relax a cluster, with the search for lower states (first steps chosen on PET-OMat-S v1.0.0, corrected to them), in the DFT code (102 atoms): 1,667 s on 32 vCPUs (AMD EPYC).", "RPBE points that relax a cluster, with the search for lower states (first steps chosen on PET-MAD-S v1.6.0, corrected to them), in the DFT code (102 atoms): 649 s on 32 vCPUs (AMD EPYC).", "PBEsol points that relax a cluster, with the search for lower states (first steps chosen on PET-MAD-S v1.6.0, corrected to them), in the DFT code (102 atoms): 1,193 s on 32 vCPUs (AMD EPYC).", "r²SCAN+rVV10 single points of a cluster lifted off its slab, with the search for lower states, in the DFT code, 2 runs (6 atoms): 508 to 522 s each on 8 vCPUs (AMD EPYC, Intel Xeon).", "RPBE points that relax a cluster, with the search for lower states (first steps chosen on PET-OMat-S v1.0.0, corrected to them), in the DFT code (102 atoms): 1,512 s on 32 vCPUs (AMD EPYC).", "PBEsol points that relax a cluster, with the search for lower states (first steps chosen on PET-OMat-S v1.0.0, corrected to them), in the DFT code (102 atoms): 2,061 s on 32 vCPUs (AMD EPYC)."]}